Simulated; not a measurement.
{"material": "R32 Ni₃Se₂(10-11) on Pbam PbZrO₃(001)", "family": "metals on semiconductors and insulators", "design": {"substrate": "PbZrO3", "film": "Ni3Se2", "fit": 1}, "method": "One abrupt interface between two stoichiometric slabs in vacuum, at 0 K, with the film strained to the substrate. Indices are on the axes of each space group's standard setting. Each crystal was relaxed beforehand in r²SCAN+rVV10 in VASP. The learned potential PET-MAD ranked its faces and endings, and with D3 chose the arrangement, and but for magnetic metals and some other magnets set the film's thinning and inner displacements and each slab's far face, which DFT holds as they are. r²SCAN+rVV10 in our DFT code (PAW, 480 eV, dipole correction) relaxed up to 6 Å on each side of the interface, and the same atoms of each slab alone, for up to three pairs of endings. The values are those of the pair with the highest work of separation less the cost of its two cuts, which is the potential's less what the bare slabs gain in DFT. Band edges are those of the unstrained bulk crystals in HSE06, plus any spin–orbit shift from r²SCAN in VASP, lined up by the atoms' potentials in each slab's middle, and followed to the interface along any field there.", "check_against_measurements": {"summary": "The barriers were compared with published measurements on 249 pairs, whatever face was measured and with a pair's two barriers related by its measured gap, and were 0.45 eV off for electrons and 0.53 for holes (root mean square), with the largest misses on wide gaps. Their differences between two substrates under one metal beat predicting none, though for electrons only narrowly without the gaps of over 5 eV, but those between two metals on one substrate didn't: they were 0.44 eV off against 0.38, though 70% of those measured at 0.2 eV or more had the right sign. The works were compared with those of 62 pairs, mostly from liquid drops on ceramics or glass and then raised by 28% (the median by which the solid metals' calculated surface energies exceed their liquids' measured surface tensions), and were 0.76 J/m² too high on average, most of all on nitrides, SiC and diamond, and their differences were worse than predicting none (1.04 against 0.54 J/m²). The dipole is unchecked. Where two metals' barriers were calculated to differ by 0.65 eV or more, the measured difference was typically a third of that, so a ranking of metals is the calculation's, and may not hold in real contacts. The 25 electron barriers that were calculated at 0.6 eV or less, with 1.5 eV or more for holes, were 0.5 eV too low on average. About a fifth of the library was added after this comparison: most of its magnets, ordered alloys and semimetals, every crystal of over 24 atoms, and those with Pr, Nd or a noble gas. Eleven electron barriers with those metals, seven of them Cr's, were then 0.77 eV off, or 0.43 without Cr on BN, which was 2.2 eV too low. Three more were stopped unfinished.", "properties": {"electron barrier": {"bar": "missed, with an error in a change of substrate of 0.63 eV, against a bar of 0.40 and 1.31 for predicting no change", "least_change_taken_as_resolved": "0.65 eV"}, "hole barrier": {"bar": "missed, with an error in a change of substrate of 0.80 eV, against a bar of 0.40 and 1.71 for predicting no change", "least_change_taken_as_resolved": "0.8 eV"}}, "failed": {"a barrier's change between two metals on one substrate": "an error of 0.44 eV, against a bar of 0.40 and 0.38 for predicting no change", "work of separation": "an error in a change of 1.04 J/m², against a bar of 0.45 and 0.54 for predicting no change"}}, "known_limit": "Against measurements of liquid metals on crystals with a gap, this method's works of separation did worse than predicting no change. They are those of ideal, clean faces, and can be many times the measured ones, above all on diamond, SiC and nitrides.", "warnings": ["Only those faces of PbZrO₃ that have small cells were tried, so it may have one of lower energy.", "Nothing tests how far the two crystals would react in time, or whether this interface could be grown. Other faces, endings or oxygen contents can give very different values."], "substrate": {"formula": "PbZrO3", "space_group": "Pbam", "lattice_lengths_A": [5.88, 11.804, 8.193], "face": "(001)", "cells_in_the_ending": 1, "outer_planes_before_relaxing": "Zr₄O₄, O₄ at 0.5 Å, Pb₄O₄ at 2.3 Å", "on_the_relaxed_bare_face": "each element's outermost atom lies at a depth of 0.0 Å for O, 0.4 Å for Zr and 2.1 Å for Pb", "hse06_gap_eV": 3.53, "r2scan_rvv10_gap_without_spin_orbit_coupling_eV": 3.12, "spin_orbit_coupling_included": true, "bare_ionisation_energy_eV": 5.78, "bare_electron_affinity_eV": 2.24}, "film": {"formula": "Ni3Se2", "space_group": "R32", "lattice_lengths_A": [5.96, 5.96, 7.173], "face": "(10-11)", "cells_in_the_ending": 1, "outer_planes_before_relaxing": "NiSe, Ni at 1.1 Å, NiSe at 2.1 Å", "on_the_relaxed_bare_face": "each element's outermost atom lies at a depth of 0.0 Å for Se and 0.3 Å for Ni", "note": "The lattice lengths are the unstrained crystal's, and the bare levels the strained film's.", "bare_work_function_eV": 4.64}, "fit": "4 cells of Ni₃Se₂(10-11) on 1 of PbZrO₃(001), with [10-1-2] along [100], in 69.4 Å² and 180 atoms; the film is strained by −0.2% and −1.0% in the plane and +0.7% along its normal", "values": {"electron_barrier_eV": 1.43, "hole_barrier_eV": 2.1, "work_of_separation_J_per_m2": 0.86, "shortest_distance_across_A": 2.0, "interface_dipole_eV": 0.96}, "standard_errors": {"electron_barrier_eV": 0.06, "hole_barrier_eV": 0.06, "interface_dipole_eV": 0.04}, "definitions": {"electron_barrier_eV": "The substrate's conduction edge less the Fermi level.", "hole_barrier_eV": "The Fermi level less the substrate's valence edge.", "work_of_separation_J_per_m2": "The energy to part the interface into two relaxed slabs, with the film still strained.", "shortest_distance_across_A": "The shortest distance between an atom of the substrate and one of the film.", "interface_dipole_eV": "How far joining raises the film's levels against the substrate's, from where a common vacuum level puts them.", "standard_errors": "Rough allowances for tied endings, a field in a slab, charge in r²SCAN's bands or a semimetal's gap on the k-mesh. They aren't statistical, and leave out the method's own error."}, "search": ["the learned potential PET-MAD, with D3's dispersion, relaxed 30 placings of 3 pairs of endings, and has a work of separation of 1.02 J/m² for this one", "PbZrO₃ ends, before relaxing and in one cell of its face, in Zr₄O₄, O₄ at 0.5 Å, Pb₄O₄ at 2.3 Å", "Ni₃Se₂ ends, before relaxing and in one cell of its face, in NiSe, Ni at 1.1 Å, NiSe at 2.1 Å", "Ni₃Se₂ is chiral, and the search may have laid it in either hand"], "other_endings": ["in the same DFT with PbZrO₃ ending in O₄, Zr₄O₄ at 0.5 Å, Pb₄O₄ at 2.4 Å, which ranks 0.01 J/m² behind: electron barrier 1.32 eV, hole barrier 2.21 eV, dipole +1.04 eV and work of separation 0.85 J/m², with a bare ionisation energy of 5.81 eV for PbZrO₃ and Ni–O nearest across (its joined cell's furthest atom, of O, moved 0.64 Å)", "in the same DFT with PbZrO₃ ending in Pb₄O₄, Zr₄O₄ at 1.9 Å, O₄ at 2.3 Å, which ranks 0.35 J/m² behind: electron barrier 2.35 eV, hole barrier 1.18 eV, dipole +0.45 eV and work of separation 0.51 J/m², with a bare ionisation energy of 5.37 eV for PbZrO₃ and Ni–Pb nearest across (its joined cell's furthest atom, of O, moved 0.30 Å)", "another pair of endings ties with the first, in this ranking or in the potential's alone, so its values could have come first"], "bonding": "shortest distance across 2.00 Å (Ni–O, the film's atom first); contacts within 1.17 times their covalent radii and 0.7 Å of both atoms' shortest: Ni–O 4.3 per nm² at 2.00–2.07 Å, Se–Zr 5.8 per nm² at 2.89–2.92 Å, Ni–Zr 1.4 per nm² at 3.44 Å", "structure": {"cell_A": [[5.88, 0.0, 0.0], [0.0, 11.804, 0.0], [0.0, 0.0, 50.4]], "symbols": "Pb Pb Pb Pb O O O O O O O O Zr Zr Zr Zr O O O O Pb Pb Pb Pb O O O O O O O O Zr Zr Zr Zr O O O O Pb Pb Pb Pb O O O O O O O O Zr Zr Zr Zr O O O O Pb Pb Pb Pb O O O O O O O O Zr Zr Zr Zr O O O O Pb Pb Pb Pb O O O O O O O O Zr Zr Zr Zr O O O O Pb Pb Pb Pb O O O O O O O O Zr Zr Zr Zr O O O O Se Ni Ni Ni Se Se Ni Ni Ni Se Se Ni Ni Ni Se Se Ni Ni Ni Se Se Ni Ni Ni Se Se Ni Ni Ni Se Se Ni Ni Ni Se Se Ni Ni Ni Se Se Ni Ni Ni Se Se Ni Ni Ni Se Se Ni Ni Ni Se Se Ni Ni Ni Se", "substrate_atoms": 120, "positions_from_the_learned_potential_A": [[1.12, 1.36, 7.33], [4.75, 10.45, 7.35], [4.07, 4.54, 7.34], [1.8, 7.26, 7.35], [1.06, 10.87, 7.47], [4.81, 0.95, 7.47], [4.0, 6.84, 7.47], [1.88, 4.95, 7.47], [0.33, 2.7, 9.15], [5.56, 9.1, 9.15], [2.61, 8.61, 9.15], [3.27, 3.2, 9.15], [1.44, 4.42, 9.44], [4.43, 7.38, 9.44], [1.5, 10.32, 9.44], [4.38, 1.48, 9.44], [5.88, 5.9, 9.51], [2.94, 11.8, 9.51], [5.88, 11.8, 9.98], [2.94, 5.9, 9.98], [1.17, 1.44, 11.51], [4.7, 10.37, 11.51], [4.11, 4.47, 11.51], [1.76, 7.35, 11.51], [1.34, 9.96, 11.5], [4.55, 1.85, 11.5], [4.27, 7.75, 11.5], [1.61, 4.05, 11.5], [0.0, 0.0, 13.16], [2.94, 5.9, 13.16], [0.0, 5.9, 13.37], [2.94, 0.0, 13.37], [4.46, 7.37, 13.55], [1.42, 4.43, 13.55], [4.36, 1.47, 13.55], [1.52, 10.34, 13.55], [5.7, 8.99, 13.82], [0.18, 2.82, 13.82], [3.12, 3.09, 13.82], [2.76, 8.72, 13.82], [1.23, 1.52, 15.6], [4.65, 10.28, 15.6], [4.17, 4.38, 15.6], [1.71, 7.42, 15.6], [1.18, 10.69, 15.6], [4.7, 1.11, 15.6], [4.12, 7.01, 15.6], [1.76, 4.79, 15.6], [0.18, 2.82, 17.39], [5.7, 8.99, 17.39], [2.76, 8.72, 17.39], [3.12, 3.09, 17.39], [1.42, 4.43, 17.65], [4.46, 7.37, 17.65], [1.52, 10.34, 17.65], [4.36, 1.47, 17.65], [0.0, 5.9, 17.83], [2.94, 0.0, 17.83], [0.0, 0.0, 18.04], [2.94, 5.9, 18.04], [1.19, 1.45, 19.7], [4.69, 10.35, 19.7], [4.13, 4.45, 19.7], [1.75, 7.35, 19.7], [1.32, 9.95, 19.7], [4.56, 1.86, 19.7], [4.26, 7.76, 19.7], [1.62, 4.04, 19.7], [0.0, 0.0, 21.36], [2.94, 5.9, 21.36], [0.0, 5.9, 21.56], [2.94, 0.0, 21.56], [4.46, 7.37, 21.74], [1.42, 4.43, 21.74], [4.36, 1.47, 21.74], [1.52, 10.34, 21.74], [5.7, 8.99, 22.01], [0.18, 2.82, 22.01], [3.12, 3.09, 22.01], [2.76, 8.72, 22.01], [1.23, 1.52, 23.8], [4.65, 10.28, 23.8], [4.17, 4.38, 23.8], [1.71, 7.42, 23.8], [1.18, 10.69, 23.8], [4.7, 1.11, 23.8], [4.12, 7.01, 23.8], [1.76, 4.79, 23.8], [0.19, 2.8, 25.57], [5.71, 8.99, 25.55], [2.79, 8.75, 25.6], [3.1, 3.07, 25.6], [1.44, 4.46, 25.86], [4.44, 7.35, 25.85], [1.52, 10.31, 25.82], [4.36, 1.49, 25.83], [5.86, 5.88, 25.92], [2.94, 0.01, 26.03], [5.88, 11.8, 26.21], [2.92, 5.92, 26.31], [1.2, 1.4, 27.82], [4.69, 10.39, 27.85], [4.36, 4.49, 28.04], [1.59, 7.3, 28.06], [1.26, 10.03, 27.9], [4.63, 1.78, 27.91], [4.61, 7.73, 27.89], [1.25, 4.07, 27.9], [0.0, 11.79, 29.49], [2.94, 5.9, 29.62], [5.84, 5.86, 29.56], [2.99, 11.77, 30.25], [4.47, 7.4, 29.86], [1.49, 4.33, 29.86], [4.42, 1.49, 29.91], [1.54, 10.27, 29.9], [0.06, 8.81, 30.35], [0.1, 2.83, 30.38], [3.06, 3.05, 29.72], [2.91, 8.81, 29.69], [3.37, 5.32, 43.07], [1.23, 6.15, 42.75], [4.86, 6.76, 41.91], [5.69, 2.99, 40.81], [0.43, 5.25, 40.78], [3.54, 5.24, 38.75], [1.29, 5.96, 38.72], [4.97, 6.72, 37.67], [5.71, 3.01, 36.63], [0.52, 5.23, 36.6], [3.6, 5.22, 34.59], [1.33, 5.96, 34.57], [5.03, 6.68, 33.46], [2.82, 5.96, 32.51], [0.63, 5.25, 32.44], [3.37, 11.22, 43.07], [1.23, 0.24, 42.75], [4.86, 0.86, 41.91], [5.69, 8.89, 40.81], [0.43, 11.16, 40.78], [3.54, 11.14, 38.75], [1.29, 0.06, 38.72], [4.97, 0.82, 37.67], [5.7, 8.92, 36.62], [0.52, 11.14, 36.57], [3.56, 11.14, 34.5], [1.35, 0.06, 34.49], [5.01, 0.79, 33.43], [2.82, 0.04, 32.25], [0.57, 11.13, 32.44], [0.43, 8.27, 43.07], [4.17, 9.1, 42.75], [1.92, 9.72, 41.91], [2.75, 5.94, 40.81], [3.37, 8.21, 40.78], [0.6, 8.19, 38.75], [4.23, 8.91, 38.72], [2.03, 9.67, 37.67], [2.77, 5.97, 36.64], [3.46, 8.19, 36.58], [0.62, 8.2, 34.53], [4.28, 8.9, 34.5], [2.07, 9.65, 33.4], [5.74, 8.87, 32.3], [3.49, 8.12, 32.46], [0.43, 2.37, 43.07], [4.17, 3.2, 42.75], [1.92, 3.81, 41.91], [2.75, 0.04, 40.81], [3.37, 2.3, 40.78], [0.6, 2.29, 38.75], [4.23, 3.01, 38.72], [2.03, 3.77, 37.67], [2.77, 0.06, 36.61], [3.46, 2.28, 36.59], [0.63, 2.29, 34.53], [4.3, 3.0, 34.53], [2.08, 3.76, 33.47], [5.77, 2.98, 32.32], [3.51, 2.27, 32.5]], "relaxed_positions_A": [[1.12, 1.36, 7.33], [4.75, 10.45, 7.35], [4.07, 4.54, 7.34], [1.8, 7.26, 7.35], [1.06, 10.87, 7.47], [4.81, 0.95, 7.47], [4.0, 6.84, 7.47], [1.88, 4.95, 7.47], [0.33, 2.7, 9.15], [5.56, 9.1, 9.15], [2.61, 8.61, 9.15], [3.27, 3.2, 9.15], [1.44, 4.42, 9.44], [4.43, 7.38, 9.44], [1.5, 10.32, 9.44], [4.38, 1.48, 9.44], [5.88, 5.9, 9.51], [2.94, 11.8, 9.51], [5.88, 11.8, 9.98], [2.94, 5.9, 9.98], [1.17, 1.44, 11.51], [4.7, 10.37, 11.51], [4.11, 4.47, 11.51], [1.76, 7.35, 11.51], [1.34, 9.96, 11.5], [4.55, 1.85, 11.5], [4.27, 7.75, 11.5], [1.61, 4.05, 11.5], [0.0, 0.0, 13.16], [2.94, 5.9, 13.16], [0.0, 5.9, 13.37], [2.94, 0.0, 13.37], [4.46, 7.37, 13.55], [1.42, 4.43, 13.55], [4.36, 1.47, 13.55], [1.52, 10.34, 13.55], [5.7, 8.99, 13.82], [0.18, 2.82, 13.82], [3.12, 3.09, 13.82], [2.76, 8.72, 13.82], [1.23, 1.52, 15.6], [4.65, 10.28, 15.6], [4.17, 4.38, 15.6], [1.71, 7.42, 15.6], [1.18, 10.69, 15.6], [4.7, 1.11, 15.6], [4.12, 7.01, 15.6], [1.76, 4.79, 15.6], [0.18, 2.82, 17.39], [5.7, 8.99, 17.39], [2.76, 8.72, 17.39], [3.12, 3.09, 17.39], [1.42, 4.43, 17.65], [4.46, 7.37, 17.65], [1.52, 10.34, 17.65], [4.36, 1.47, 17.65], [0.0, 5.9, 17.83], [2.94, 0.0, 17.83], [0.0, 0.0, 18.04], [2.94, 5.9, 18.04], [1.19, 1.45, 19.7], [4.69, 10.35, 19.7], [4.13, 4.45, 19.7], [1.75, 7.35, 19.7], [1.32, 9.95, 19.7], [4.56, 1.86, 19.7], [4.26, 7.76, 19.7], [1.62, 4.04, 19.7], [0.0, 0.0, 21.36], [2.94, 5.9, 21.36], [0.0, 5.9, 21.56], [2.94, 0.0, 21.56], [4.46, 7.37, 21.74], [1.42, 4.43, 21.74], [4.36, 1.47, 21.74], [1.52, 10.34, 21.74], [5.7, 8.99, 22.01], [0.18, 2.82, 22.01], [3.12, 3.09, 22.01], [2.76, 8.72, 22.01], [1.23, 1.52, 23.8], [4.65, 10.28, 23.8], [4.17, 4.38, 23.8], [1.71, 7.42, 23.8], [1.18, 10.69, 23.8], [4.7, 1.11, 23.8], [4.12, 7.01, 23.8], [1.76, 4.79, 23.8], [0.19, 2.8, 25.56], [5.7, 8.99, 25.56], [2.79, 8.74, 25.6], [3.1, 3.07, 25.6], [1.45, 4.46, 25.85], [4.44, 7.35, 25.85], [1.52, 10.31, 25.82], [4.37, 1.49, 25.82], [5.87, 5.89, 25.92], [2.94, 0.0, 26.03], [5.89, 11.81, 26.19], [2.93, 5.91, 26.31], [1.2, 1.41, 27.81], [4.69, 10.37, 27.84], [4.36, 4.49, 28.04], [1.58, 7.31, 28.07], [1.24, 10.02, 27.9], [4.65, 1.79, 27.91], [4.64, 7.73, 27.9], [1.22, 4.05, 27.9], [0.01, 11.79, 29.48], [2.94, 5.89, 29.65], [5.85, 5.86, 29.57], [3.0, 11.76, 30.29], [4.48, 7.42, 29.86], [1.48, 4.33, 29.85], [4.43, 1.49, 29.9], [1.55, 10.28, 29.89], [0.07, 8.81, 30.38], [0.09, 2.83, 30.41], [3.05, 3.03, 29.7], [2.91, 8.81, 29.67], [3.31, 5.34, 43.1], [1.18, 6.17, 42.77], [4.81, 6.79, 41.93], [5.64, 3.02, 40.84], [0.38, 5.28, 40.8], [3.48, 5.27, 38.78], [1.23, 5.99, 38.74], [4.92, 6.75, 37.7], [5.66, 3.03, 36.66], [0.47, 5.26, 36.63], [3.58, 5.23, 34.63], [1.31, 5.99, 34.61], [5.01, 6.7, 33.5], [2.8, 5.97, 32.57], [0.61, 5.27, 32.47], [3.31, 11.25, 43.1], [1.18, 0.27, 42.77], [4.81, 0.89, 41.93], [5.64, 8.92, 40.84], [0.38, 11.18, 40.8], [3.48, 11.17, 38.78], [1.23, 0.09, 38.74], [4.92, 0.85, 37.7], [5.65, 8.94, 36.65], [0.48, 11.17, 36.61], [3.54, 11.15, 34.53], [1.32, 0.07, 34.53], [5.0, 0.82, 33.47], [2.82, 0.04, 32.34], [0.54, 11.15, 32.46], [0.37, 8.3, 43.1], [4.12, 9.13, 42.77], [1.87, 9.74, 41.93], [2.7, 5.97, 40.84], [3.32, 8.23, 40.8], [0.54, 8.22, 38.78], [4.17, 8.94, 38.74], [1.97, 9.7, 37.7], [2.73, 5.99, 36.67], [3.41, 8.22, 36.61], [0.59, 8.22, 34.56], [4.25, 8.91, 34.53], [2.05, 9.67, 33.44], [5.73, 8.89, 32.37], [3.46, 8.14, 32.48], [0.37, 2.39, 43.1], [4.12, 3.22, 42.77], [1.87, 3.84, 41.93], [2.7, 0.07, 40.84], [3.32, 2.33, 40.8], [0.54, 2.31, 38.78], [4.17, 3.04, 38.74], [1.97, 3.8, 37.7], [2.72, 0.07, 36.64], [3.41, 2.3, 36.62], [0.61, 2.31, 34.57], [4.27, 3.0, 34.57], [2.06, 3.79, 33.53], [5.76, 3.0, 32.39], [3.48, 2.28, 32.52]], "largest_force_eV_per_A": 0.012}, "run_times": ["structure search with the learned potential PET-MAD and D3 (180 atoms): 533 s on 16 vCPUs (Intel Xeon).", "r²SCAN+rVV10 potentials and edges of a bulk crystal in our DFT code (40 atoms): 16 s on 16 vCPUs (Intel Xeon).", "HSE06 band edges of a bulk crystal in our DFT code (40 atoms): 50 s on 60 vCPUs (AMD EPYC).", "r²SCAN+rVV10 relaxation of a slab in our DFT code, 7 runs (60 to 180 atoms): 96 to 2,867 s each on 16 vCPUs (AMD EPYC, Intel Xeon).", "r²SCAN+rVV10 single point of a slab in our DFT code, 3 runs (180 atoms): 459 to 660 s each on 60 vCPUs (AMD EPYC, Intel Xeon).", "r²SCAN+rVV10 single point of a slab in our DFT code, 4 runs (60 to 120 atoms): 85 to 411 s each on 16 vCPUs (AMD EPYC, Intel Xeon)."]}